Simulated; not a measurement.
{"property": "cleavage with guests", "host": "Al", "host_structure": "fcc", "plane": "(1 1 1)", "guest": "Cu on Al sites", "coverage": "3.63 per nm², which is 1 in 4 of the plane's own cells", "series": ["The cleavage of fcc Al on (1 1 1), with guests on Al sites, 1 in 4 cells", "The cleavage of fcc Al on (1 1 1), with Cu on Al sites"], "definition": "The guests lie in an ordered sheet at the cut. The work of separation is the energy to part the crystal at a cut, per unit area, and so is the sum of the two new faces' energies. The rigid one moves the two sides apart with no atom relaxed, and the traction is its slope with the opening. The relaxed work's change for each guest is the guest's energy on the new face less that in the crystal, which is the segregation energy in Rice and Wang's theory of embrittlement. A negative one weakens the crystal. The number of guests is fixed, as in a fast fracture, and every cell is neutral. The relaxed work takes them from their lowest form in the crystal to their lowest on a face, and the rigid one parts the crystal as it has relaxed around them. The rigid values are those of one cut. The cut one layer further along, or one that leaves the guests on the other half, can be weaker. Other defects of the same atoms in the crystal, such as an interstitial guest beside a vacancy, weren't searched, and may be lower. The z axis is the plane's normal, so a slab's upper face is (1 1 1).", "method": "r²SCAN in VASP 6.6.1 (a patched build), on 28 sites that are 16.1 Å thick, in a cell of 5.64 × 5.64 Å at 60°, with about 12.5 Å of vacuum once they're apart. The learned potential PET-MAD ranked the plane's cuts, of which r²SCAN's lowest was taken, and searched the clean faces for a reconstruction in this cell. It then relaxed the guest from the faces' outermost Al sites, and from each sort of Al site in the crystal, in 22 relaxations. r²SCAN relaxed the lowest forms, and every value and structure here is DFT's. In the crystal the plane's lattice and the cell's lean were held, and its height relaxed on the coarser mesh, so the traction at no opening isn't quite zero. The guest was given no moment of its own in its relaxations. Proposed forms in which a layer peels off, or a whole dense plane of a clean face slides onto other sites, were left out, since in a metastable crystal they begin another phase. The slab's middle, with 4 of its atoms, was held as in the crystal. The rest was relaxed on 48 k-points, and the energy is on 121 k-points, with Methfessel–Paxton smearing of 0.4 eV and, where its faces differ, a dipole correction. A relaxation had that only if the slab has a gap and its two vacuum levels differ by over 1 eV. The closed cell has the same points in the plane, and its cut was opened by lengthening its third vector, with fewer points along that as it opens, which can move the curve's tail by up to 3% of the work. All values are from plane waves to 600 eV and the PAW datasets Al and Cu_GW. Stresses were corrected for the basis's Pulay stress. The clean cells were run without spin. PBEsol, RPBE and r²SCAN+rVV10 repeated the key energies, and the traction at r²SCAN's peak, as single points on its structures, strained to their own lattices, but for r²SCAN+rVV10, which is on r²SCAN's. The other functionals had the starting moments of r²SCAN's magnetic states, and tried no others. Bader's charges are from critic2. Neighbours are listed out to 3.44 Å, or to 1.22 times the nearest one's distance if that is more, and gaps are those on the k-mesh. There is no spin–orbit coupling, zero-point motion or temperature.", "known_errors": "On the cases calculated so far, the main method missed its check against published measurements, most of them taken from abstracts or at second hand: against solutes' measured enthalpies of segregation to elements' surfaces, the sign was right in 63 of 69. The size was off by 85% (0.33 eV) at the median of 30, and typically 1.7 times the measured one, and the order was right in 87% of the pairs whose measurements differ by over 30%. In a few tests, a finer k-mesh, a thicker slab or single points in a second code, our DFT code, moved a guest's change in the relaxed work by about 0.01 eV, or under 1% of its cell's work. A harder search of 9 random cases moved none by over 0.01 eV. Those forms are included, but a face, or a guest on a site, may have a lower one too. The changes in the rigid work and the traction depend far more on the guest's form, and on how it lies to the cut: with N in AlN, two equally low forms give the first as 0.0 and −1.0 eV. ", "change_in_the_relaxed_work_eV_per_guest": {"r2SCAN": 0.06, "PBEsol": 0.08, "RPBE": 0.02, "r2SCAN+rVV10": 0.08}, "agreement_on_that_change": "A method is within 0.03 eV of zero, so the sign is unsure. The methods span 0.06 eV, or 100% of their mean size.", "change_in_the_relaxed_work_percent": {"r2SCAN": 1.9, "PBEsol": 2.4, "RPBE": 0.9, "r2SCAN+rVV10": 2.1}, "change_in_the_rigid_work_eV_per_guest": {"r2SCAN": 0.15, "PBEsol": 0.18, "RPBE": 0.09, "r2SCAN+rVV10": 0.18}, "change_in_the_peak_traction_percent": {"r2SCAN": 6.3, "PBEsol": 10.0, "RPBE": 6.7, "r2SCAN+rVV10": 6.6}, "agreement_on_the_traction's_change": "The methods agree on the sign. They span 3.7 percentage points, or 50% of their mean size.", "relaxed_work_of_separation_J_per_m2": {"with_guests": {"r2SCAN": 1.925, "PBEsol": 2.0, "RPBE": 1.528, "r2SCAN+rVV10": 2.25}, "clean": {"r2SCAN": 1.89, "PBEsol": 1.954, "RPBE": 1.514, "r2SCAN+rVV10": 2.2}}, "peak_traction_GPa": {"with_guests": {"r2SCAN": 14.5, "PBEsol": 13.4, "RPBE": 11.5, "r2SCAN+rVV10": 14.9}, "clean": {"r2SCAN": 13.6, "PBEsol": 12.1, "RPBE": 10.8, "r2SCAN+rVV10": 14.0}}, "cut": {"bonds_broken_in_the_cell": "12 Al–Al of 2.82 Å", "outermost_atoms": "4 Al on both faces", "gap_between_its_atomic_planes_ang": 2.3}, "perfect_crystal_r2SCAN": {"space_group": "Fm-3m (225)", "conventional_cell_to_which_the_indices_refer": {"a_ang": 3.988}, "atoms": [{"element": "Al", "neighbours_ang": "12 Al at 2.820", "bader_charge_e": 0.0}]}, "guest_in_the_crystal_r2SCAN": {"distance_from_the_cut's_middle_ang": 1.11, "neighbours_ang": "6 Al at 2.751, 6 Al at 2.820", "bader_charge_e": -0.78, "expansion_along_the_normal_on_the_coarser_mesh_ang": -0.12, "that_on_the_finer_mesh_estimated_from_its_remaining_stress_ang": -0.09, "starts_on_the_coarser_mesh": [{"start": "one of the search's", "ended": "as the one given"}], "structure": {"cell_ang": [[5.64, 0.0, 0.0], [2.82, 4.884, 0.0], [-2.82, -1.628, 15.998]], "atoms_ang": ["Al 1.410 0.814 1.136", "Al 2.824 1.630 3.401", "Al 4.230 2.442 5.711", "Al 5.641 3.257 8.007", "Al 7.050 4.070 10.318", "Al 8.472 4.891 12.628", "Al 2.832 3.249 1.084", "Al 4.230 4.066 3.401", "Al 5.641 4.884 5.706", "Al 7.050 5.698 8.007", "Al 8.464 6.510 10.312", "Al 9.870 7.313 12.628", "Al 11.280 8.141 14.855", "Al 4.230 0.828 1.084", "Al 5.636 1.630 3.401", "Al 7.050 2.443 5.706", "Al 8.459 3.257 8.007", "Al 9.870 4.075 10.312", "Al 11.268 4.891 12.628", "Al 12.690 5.699 14.855", "Al 5.628 3.249 1.084", "Al 7.050 4.070 3.395", "Al 8.459 4.884 5.706", "Al 9.870 5.699 8.002", "Al 11.276 6.510 10.312", "Al 12.690 7.327 12.577", "Al 14.100 8.141 14.855", "Cu 9.870 5.699 14.855"]}}, "guest_on_a_face_r2SCAN": {"face": "upper", "height_over_the_host's_outermost_atom_ang": -0.27, "neighbours_ang": "3 Al at 2.598, 6 Al at 2.833", "bader_charge_e": -0.9, "work_function_eV": {"upper_face": 4.11, "lower_face": 4.06}, "starts_on_the_coarser_mesh": [{"start": "one of the search's", "ended": "as the one given"}], "structure": {"cell_ang": [[5.64, 0.0, 0.0], [2.82, 4.884, 0.0], [0.0, 0.0, 26.3]], "atoms_ang": ["Al 1.408 0.813 6.203", "Al 2.819 1.627 8.534", "Al 4.228 2.441 10.841", "Al 5.638 3.255 13.158", "Al 7.048 4.069 15.480", "Al 8.459 4.883 17.787", "Al 2.819 3.255 6.201", "Al 4.228 4.069 8.534", "Al 5.638 4.883 10.843", "Al 7.048 5.697 13.158", "Al 8.462 6.509 15.484", "Al 9.868 7.325 17.787", "Al 11.286 8.135 20.081", "Al 4.228 0.813 6.201", "Al 5.638 1.627 8.534", "Al 7.048 2.441 10.843", "Al 8.458 3.255 13.158", "Al 9.868 4.074 15.484", "Al 11.278 4.883 17.787", "Al 12.688 5.706 20.081", "Al 5.638 3.255 6.201", "Al 7.048 4.069 8.530", "Al 8.458 4.883 10.843", "Al 9.868 5.697 13.158", "Al 11.274 6.509 15.484", "Al 12.688 7.325 17.742", "Al 14.091 8.135 20.081", "Cu 9.868 5.697 19.811"]}}, "clean_slab_r2SCAN": {"work_function_eV": 4.08, "largest_move_from_the_crystal's_sites_ang": 0.04}, "rigid_opening_with_guests_r2SCAN": {"columns": ["opening_ang", "energy_J_per_m2", "traction_GPa"], "rows": ["0 | 0.0 | -0.37", "0.25 | 0.166 | 11.6", "0.45 | 0.434 | 14.4", "0.5 | 0.506 | 14.5", "0.65 | 0.721 | 13.8", "0.9 | 1.036 | 11.1", "1.4 | 1.463 | 6.18", "2.2 | 1.782 | 2.45", "apart | 1.982 | –"]}, "rigid_opening_clean_r2SCAN": {"columns": ["opening_ang", "energy_J_per_m2", "traction_GPa"], "rows": ["0 | 0.0 | 0.33", "0.25 | 0.172 | 11.3", "0.45 | 0.427 | 13.6", "0.65 | 0.695 | 12.9", "0.9 | 0.986 | 10.3", "1.4 | 1.387 | 5.84", "2.2 | 1.692 | 2.41", "apart | 1.893 | –"]}, "run_times": ["r²SCAN relaxation of the crystal, in VASP (1 atoms): 97 s on 16 vCPUs (AMD EPYC).", "a search of cuts and their faces on the learned potential PET-MAD (7 atoms): 77 s on 16 vCPUs (AMD EPYC).", "r²SCAN relaxation of a slab, in VASP (7 atoms): 46 s on 16 vCPUs (AMD EPYC).", "r²SCAN relaxation of a slab, from a shake, in VASP (7 atoms): 198 s on 16 vCPUs (AMD EPYC).", "a search of faces in a wider cell on the learned potential PET-MAD (28 atoms): 206 s on 16 vCPUs (AMD EPYC).", "r²SCAN relaxation of a slab, in VASP, 2 runs (28 atoms): 111 to 195 s each on 32 vCPUs (AMD EPYC).", "r²SCAN relaxation of a slab, from a shake, in VASP (28 atoms): 769 s on 32 vCPUs (AMD EPYC).", "a search of a guest's sites on the learned potential PET-MAD (28 atoms): 74 s on 16 vCPUs (AMD EPYC).", "r²SCAN single point of the closed cell, in VASP, 3 runs (28 atoms): 97 to 410 s each on 32 vCPUs (AMD EPYC, Intel Xeon).", "r²SCAN single point of a slab, in VASP, 4 runs (28 atoms): 180 to 378 s each on 32 vCPUs (AMD EPYC, Intel Xeon).", "r²SCAN single point of a partly opened cut, in VASP, 13 runs (28 atoms): 190 to 465 s each on 32 vCPUs (AMD EPYC, Intel Xeon).", "PBEsol relaxation of the crystal, in VASP (1 atoms): 20 s on 16 vCPUs (AMD EPYC).", "PBEsol single point of the closed cell, in VASP, 2 runs (28 atoms): 165 to 232 s each on 32 vCPUs (AMD EPYC).", "PBEsol single point of a slab, in VASP, 4 runs (28 atoms): 73 to 106 s each on 32 vCPUs (AMD EPYC, Intel Xeon).", "PBEsol single point of a partly opened cut, in VASP, 2 runs (28 atoms): 100 to 210 s each on 32 vCPUs (AMD EPYC).", "RPBE relaxation of the crystal, in VASP (1 atoms): 23 s on 16 vCPUs (AMD EPYC).", "RPBE single point of the closed cell, in VASP, 2 runs (28 atoms): 101 to 215 s each on 32 vCPUs (AMD EPYC).", "RPBE single point of a slab, in VASP, 4 runs (28 atoms): 60 to 147 s each on 32 vCPUs (AMD EPYC).", "RPBE single point of a partly opened cut, in VASP, 2 runs (28 atoms): 137 to 203 s each on 32 vCPUs (AMD EPYC).", "r²SCAN+rVV10 single point of the closed cell, in VASP, 2 runs (28 atoms): 144 to 358 s each on 32 vCPUs (AMD EPYC, Intel Xeon).", "r²SCAN+rVV10 single point of a slab, in VASP, 4 runs (28 atoms): 183 to 262 s each on 32 vCPUs (AMD EPYC).", "r²SCAN+rVV10 single point of a partly opened cut, in VASP, 2 runs (28 atoms): 271 to 382 s each on 32 vCPUs (AMD EPYC).", "r²SCAN relaxation of the crystal with its guest, in VASP (28 atoms): 226 s on 32 vCPUs (AMD EPYC)."]}